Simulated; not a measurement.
{"formula": "Rb2LiTaSe4", "space_group": "Fddd", "property": "orbital make-up of the electronic states", "method": {"name": "r²SCAN+rVV10, with Löwdin's projections of the states", "program": "our DFT code", "known_error": "In our tests on 61 crystals, our DFT code and VASP agreed within 0.05 eV on a centre and 1 point on a share nine times in ten, but another choice of orbitals often changes a share by 10 to 60% of itself, and typically moves a centre by 0.1 eV, or by 0.3 for an early metal's d and 0.7 for a metal's p."}, "notes": ["Our DFT code projects the states on free atoms' orbitals, made orthogonal by Löwdin's method, and our own script averages over energy, so counts and shares are approximate.", "A shell's centre is the mean energy of the middle 80% of its filled states, over all its element's atoms, and its marks are the means around their 10% and 90% points. Its count includes its share of the bonds, so a formally empty shell has one too.", "Energies are from the valence-band top, and states are counted down to −17 eV. A shell may have gaps between its marks, so its centre is a mean and needn't be a level. Weight in a distant band can pull a mark far out, and the centre too.", "The shares of the highest filled and the lowest empty state are means over any states that are degenerate with them. Those within 0.3 eV can differ, since a flatter band nearby can outweigh that state.", "The rest of the states lies in shells that aren't named, such as most elements' outer s, or in no orbital, as between the atoms. Most metals' empty p shells aren't projected on, so their neighbours' counts and shares take in part of that weight.", "These states are calculated without spin–orbit coupling, which would split Rb 4p, Se 4p and Ta 5d.", "The remaining notes are on the crystal's structure and ground state.", "The gap in r²SCAN+rVV10 is typically 20 to 30% too narrow, by our tests."], "caution": "The crystal's structure or ground state is in some doubt; see the notes after the results.", "structure": {"origin_choice": 2, "cell": {"a": 6.145, "b": 13.664, "c": 24.158}, "sites": [["Rb", "16g", 0.125, 0.125, 0.4455], ["Li", "8a", 0.125, 0.125, 0.125], ["Ta", "8b", 0.125, 0.125, 0.625], ["Se", "32h", 0.1039, 0.2742, 0.9315]], "relaxed_in": "r²SCAN+rVV10", "starting_structure": "a guess, made by putting other elements into another crystal's structure, and relaxing or resizing it with learned potentials"}, "values": {"filled_shells": {"Rb 4p": {"electrons_per_atom": 6.0, "centre_eV": -10.37, "lower_mark_eV": -10.5, "upper_mark_eV": -10.3}, "Ta 5d": {"electrons_per_atom": 3.8, "centre_eV": null, "lower_mark_eV": null, "upper_mark_eV": -1.7}, "Se 4p": {"electrons_per_atom": 4.8, "centre_eV": -1.58, "lower_mark_eV": -2.8, "upper_mark_eV": -0.4}}, "shares_within_0.3_eV_of_the_valence_band_top_percent": {"Se 4p": 97, "Ta 5d": 1, "the rest": 2}, "shares_within_0.3_eV_of_the_conduction_band_bottom_percent": {"Ta 5d": 63, "Se 4p": 23, "the rest": 14}, "shares_of_the_highest_filled_state_percent": {"Se 4p": 98, "the rest": 2}, "shares_of_the_lowest_empty_state_percent": {"Ta 5d": 65, "Se 4p": 20, "the rest": 15}}, "ground_state": {"method": "r²SCAN+rVV10", "program": "our DFT code", "energy_above_hull_meV_per_atom": 0, "magnetic_order": "none"}, "notes_on_the_results": {"notes": ["Part of Ta 5d lies far down, among the s bands, which pull its lower mark down to −7.2 eV, and can pull its centre too, which comes out at −2.20 eV, so neither is given as a value.", "The highest energy at which Rb 4p holds most of the states is −10.25 eV, and the next band begins 6.85 eV above that.", "The remaining notes are on the crystal's structure and ground state.", "Learned potentials relaxed some other structures of this formula and put them higher, and DFT didn't calculate them, so one may still be lower."]}, "run_times": {"this_property": ["Our DFT code, r²SCAN+rVV10 single point with density of states (16 atoms, 5×5×5 k-mesh, 10×10×10 k-mesh for the density of states): 1.9 min on 16 vCPUs (Intel Xeon)."]}}